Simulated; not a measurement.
{"property": "segregation of a dopant, solute or vacancy to a planar fault", "host": "Ge", "host_structure": "diamond-cubic", "fault": "coherent twin boundary on (1 1 1)", "guest": "B on a site of Ge, neutral, with its carrier, as in a heavily doped crystal", "series": ["Guests on sites of Ge at the coherent twin boundary on (1 1 1) in diamond-cubic Ge"], "definition": "A segregation energy is that of the cell with the guest at a site, less that with it at the reference, 7.8 Å from the fault's middle. A negative one means that the fault binds the guest. The record is for this charge alone, which needn't be the stable one. The dopant's carrier stays in the cell, at 1.8×10²⁰ per cm³, so a shallow one stands for a heavily doped crystal, and not for a lone neutral dopant.", "method": "r²SCAN in VASP 6.6.1, with plane waves and PAW, in a fixed periodic cell of 240 sites, in which the faults lie 16 Å apart and the guest 13.9 Å from its images. The learned potential PET-MAD, which knows no charge, relaxed 20 starts, with the guest or its neighbours pushed off each site. r²SCAN relaxed every atom, from each ideal site, shaken and without symmetry. It took the PAW files Ge and B, and our own optimiser moved the atoms. Any Bader charges are critic2's, on VASP's grid, and any moments are within the PAW spheres. The plane waves had a cutoff of 400 eV, with Gaussian smearing of 0.05 eV, and energies are taken to zero width. It was relaxed on 3×3×1 k-points, and its energy is on 5×5×2. Each final structure was run with and without spin, on the coarser mesh, unless it had closed shells and a gap of over 0.4 eV, and the lower state kept. HSE06 and PBEsol repeated the main sites as single points on r²SCAN's structures, at 400 and 400 eV. The structures were scaled by 1.004 for PBEsol, which brings the pure host to that functional's own volume. HSE06 began from r²SCAN's spin, at the one k-point (¼, ¼, ¼) and with a coarser grid for the orbitals, and its energies add r²SCAN's change from those to its own mesh and grid. There is no spin–orbit coupling, and no vibration or temperature. Neighbours are listed out to 3.00 Å, or to 1.22 times the nearest one's distance if that is more. The clean fault's and the perfect crystal's values are from smaller cells, with their own meshes and cutoffs.", "known_errors": "No segregation energy has been checked against a measurement. Wider or longer cells moved ten guests' energies by 0.003 eV (3%) on average, and at most by 0.019. A search with about three times the starts, and harder shakes, changed one of 32 cases drawn at random by over 0.01 eV: an interstitial H, by 0.08. None of those guests had a lone pair. Any checks and tests that are quoted were made in another program, our DFT code, on like cells. On 33 cases in semiconductors, the two programs' segregation energies differed on average by 0.005 eV (2%) in r²SCAN and 0.004 (2%) in HSE06, and at most by 0.04 of 1.5 eV.", "doubts": ["Some of these results are doubtful; see the notes after them."], "segregation_energy_on_the_site_nearest_the_fault's_middle_eV": {"r2SCAN": 0.062, "HSE06": 0.052, "PBEsol": 0.057}, "agreement": "The methods agree on the sign. They span 0.01, or 18% of their mean size.", "lowest_site_near_the_fault": {"height_ang": -4.52, "segregation_energy_eV": {"r2SCAN": -0.001, "HSE06": -0.002, "PBEsol": -0.001}}, "sites": [{"height_ang": -1.24, "segregation_energy_eV": {"r2SCAN": 0.062, "HSE06": 0.052, "PBEsol": 0.057}, "r2SCAN": {"without_the_guest": {"stacking": "hexagonal", "neighbours_ang": "3 Ge at 2.460, 1 Ge at 2.479"}, "neighbours_ang": "3 Ge at 2.155, 1 Ge at 2.173", "move_off_the_site_ang": 0.0, "bader_charge_e": -0.3, "segregation_on_the_coarser_mesh_eV": 0.065}}, {"height_ang": -2.06, "segregation_energy_eV": {"r2SCAN": 0.012, "HSE06": 0.008, "PBEsol": 0.01}, "r2SCAN": {"without_the_guest": {"stacking": "cubic", "neighbours_ang": "4 Ge at 2.459"}, "neighbours_ang": "1 Ge at 2.145, 3 Ge at 2.157", "move_off_the_site_ang": 0.0, "bader_charge_e": -0.3, "segregation_on_the_coarser_mesh_eV": 0.014}}, {"height_ang": -4.52, "segregation_energy_eV": {"r2SCAN": -0.001, "HSE06": -0.002, "PBEsol": -0.001}, "r2SCAN": {"without_the_guest": {"stacking": "cubic", "neighbours_ang": "4 Ge at 2.458"}, "neighbours_ang": "1 Ge at 2.150, 3 Ge at 2.157", "move_off_the_site_ang": 0.01, "bader_charge_e": -0.3, "segregation_on_the_coarser_mesh_eV": 0.0}}, {"height_ang": -5.33, "segregation_energy_eV": {"r2SCAN": -0.003}, "r2SCAN": {"without_the_guest": {"stacking": "cubic", "neighbours_ang": "4 Ge at 2.459"}, "neighbours_ang": "1 Ge at 2.149, 3 Ge at 2.156", "move_off_the_site_ang": 0.0, "bader_charge_e": -0.3, "segregation_on_the_coarser_mesh_eV": -0.002}}, {"height_ang": -7.79, "role": "the reference", "stands_at_eV": 0.0, "r2SCAN": {"without_the_guest": {"stacking": "cubic", "neighbours_ang": "4 Ge at 2.459"}, "neighbours_ang": "1 Ge at 2.149, 3 Ge at 2.157", "move_off_the_site_ang": 0.0, "bader_charge_e": -0.3}}], "relaxation_volume_at_the_reference_from_the_cell's_pressure_r2SCAN_ang3": -22.3, "clean_fault_r2SCAN": {"energy_mJ_per_m2": 33.8, "expansion_along_the_normal_ang": 0.009, "volume_for_each_site_ang3": 22.92}, "perfect_crystal_r2SCAN": {"space_group": "Fd-3m (227)", "unstrained_cell_to_which_the_indices_refer": {"a_ang": 5.68, "b_ang": 5.68, "c_ang": 5.68, "alpha": 90.0, "beta": 90.0, "gamma": 90.0}, "bulk_modulus_at_fixed_shape_and_sites_GPa": 73, "unstrained_gap_on_its_own_denser_mesh_eV": 0.37}, "structures_r2SCAN": {"about": "The atoms are those nearest the guest, in Å from it, with z along the fault's normal.", "cell_ang": [[12.049, -6.957, 0.0], [0.0, 13.913, 0.0], [0.0, 0.0, 32.812]], "at_a_height_of_-1.24_ang": ["B 0.000 0.000 0.000", "Ge -1.759 1.015 -0.718", "Ge 1.760 1.016 -0.718", "Ge 0.001 -2.032 -0.718", "Ge 0.001 0.000 2.173", "Ge 1.976 1.140 -3.188", "Ge -1.975 1.140 -3.188", "Ge 0.000 -2.282 -3.188", "Ge -3.932 0.007 -0.006", "Ge -1.971 3.402 -0.006", "Ge 1.974 3.402 -0.006", "Ge 3.933 0.007 -0.006", "Ge -1.959 -3.410 -0.005", "Ge 1.961 -3.409 -0.006", "Ge 0.001 -2.258 3.238", "Ge -1.955 1.129 3.238", "Ge 1.957 1.129 3.237"], "at_the_reference": ["B 0.000 0.000 0.000", "Ge 0.000 0.001 2.149", "Ge -1.761 1.017 -0.718", "Ge 1.761 1.017 -0.718", "Ge 0.000 -2.034 -0.718", "Ge -1.955 -1.128 3.204", "Ge 1.955 -1.128 3.204", "Ge 0.000 2.258 3.204", "Ge 1.974 1.140 -3.193", "Ge 0.000 -2.279 -3.193", "Ge -1.974 1.140 -3.193", "Ge 1.976 3.401 -0.013", "Ge 3.933 0.011 -0.013", "Ge -1.957 -3.411 -0.013", "Ge 1.957 -3.411 -0.013", "Ge -3.933 0.011 -0.013", "Ge -1.976 3.401 -0.013"]}, "notes_on_the_results": {"doubts": ["In HSE06 a structure had a closed gap at its one k-point."]}, "run_times": ["r²SCAN relaxation of the perfect crystal, in VASP (2 atoms): 169 s on 16 vCPUs (AMD EPYC).", "r²SCAN relaxation of a fault, with single points of it and of the perfect crystal, in VASP (20 atoms): 282 s on 32 vCPUs (AMD EPYC).", "a search of a guest's sites and forms on the learned potential PET-MAD (240 atoms): 98 s on 16 vCPUs (AMD EPYC).", "r²SCAN runs of the wide cell without a guest, in VASP, 2 runs (240 atoms): 2,348 to 7,865 s each on 32 vCPUs (Intel Xeon).", "r²SCAN relaxation and single point of a guest at one site, in VASP, 5 runs (240 atoms): 19,132 to 23,039 s each on 32 vCPUs (AMD EPYC).", "HSE06 single points on r²SCAN's structures, in VASP, 4 runs (240 atoms): 5,025 to 5,804 s each on 32 vCPUs (AMD EPYC).", "PBEsol search for the perfect crystal's volume, in VASP (2 atoms): 15 s on 16 vCPUs (AMD EPYC).", "PBEsol single points on r²SCAN's structures, in VASP, 4 runs (240 atoms): 8,951 to 10,949 s each on 32 vCPUs (AMD EPYC)."]}